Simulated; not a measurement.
{"formula": "FrFeTe2", "space_group": "Immm", "property": "Bader charges", "method": {"name": "r²SCAN+rVV10, with Bader's analysis of the density", "program": "our DFT code", "known_error": "In our tests on over 100 crystals, our DFT code's and VASP's mean charges of an element differed by 0.01 e in the median, and by about 0.3 e at most, in perchlorates, where our DFT code's match a calculation with all the electrons."}, "notes": ["Sites are numbered by element in the order of the structure's list, and are given only where an element's atoms differ by 0.05 e or more.", "A Bader charge is not an oxidation state: in a salt it's usually smaller, and in an alloy it also counts how the atoms share the space.", "Our own script averages the atoms' charges, and gives any maximum of the density on a bond between two like atoms of a non-metal or metalloid to those atoms.", "The values leave out spin–orbit coupling.", "The remaining notes are on the crystal's structure and ground state.", "Nearly all the compounds of Fr from which the hull is built are copies of like elements' compounds, so a missing competing phase is likelier than usual.", "r²SCAN's large moments can open a gap in a chalcogenide or pnictide of Fe, Co or Ni that is really a metal, as FeSe is, though a real gap may also be over twice as wide.", "r²SCAN+rVV10 can choose the wrong magnetic order, or give one to a crystal that really has none."], "structure": {"cell": {"a": 6.121, "b": 7.926, "c": 12.669}, "sites": [["Fr", "4i", 0, 0, 0.3331], ["Fe", "4e", 0.2486, 0, 0], ["Te", "4g", 0, 0.2587, 0], ["Te", "4j", 0.5, 0, 0.1615]], "relaxed_in": "r²SCAN+rVV10", "starting_structure": "a guess, made by putting other elements into another crystal's structure, with its cell estimated from like compounds, by learned potentials and a fit to DFT's volumes"}, "values": {"mean_charges_e": {"Fr": 0.79, "Fe": 0.71, "Te": -0.75}, "charges_of_unlike_sites_e": {"Te1": -0.72, "Te2": -0.78}, "mean_basin_volumes_Å3": {"Fr": 43.9, "Fe": 14.8, "Te": 47.5}}, "ground_state": {"method": "r²SCAN+rVV10", "program": "our DFT code", "energy_above_hull_meV_per_atom": 0, "magnetic_order": "antiferromagnetic"}, "run_times": {"this_property": ["Our DFT code, r²SCAN+rVV10 single point with Bader charges (8 atoms, 135 k-points, spin-polarised): 34 s on 16 vCPUs (Intel Xeon)."]}}